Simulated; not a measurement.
{"series": "Thermal ALD on Rh(100) from Rh(C2H4)2Cp", "what_changes": "the co-reactant", "about": "These values are gathered from the members' own records, and the series may have further members that aren't given here. A pair of members is compared in the methods that have both. The methods disagree on it if two put it in opposite orders, each by more than any stated margin, and it's otherwise too close to tell if one is within that margin. Signs are counted likewise. A percentage is null where the mean size is within the margin. Agreement between methods doesn't show that they're right.", "quantities": [{"quantity": "the lowest temperature at which the film grows, limited or not, in K", "methods_and_checks": ["Our own mean-field simulations of thermal ALD on one face of the film, every 25 °C from 50 to 650 °C, with rate constants from plane-wave DFT: rev-vdW-DF2's structures and vibrations, and each functional's single points. Doses are 10 Pa of the precursor for 2 s and 100 Pa of each co-reactant for 10 s. optB88-vdW is close kin to rev-vdW-DF2, and RPBE has no dispersion, which can give a molecule a false barrier to landing. The model has only the film's own surface and buries free carbon only where a quantity says so, so it can miss the decomposition that ends a real window. It assumes that by-products never return, so that an uphill cycle can run, that a dose of Si or B limits itself, and that just one layer of a compound film can react in a cycle, and mixes freely. It also assumes that H and a co-reactant's own species don't crowd the precursor's, though in DFT's layers they do. Many windows rest on that, so a note gives rev-vdW-DF2's value with shared crowding where it differs. Each cycle has its own list of steps, whose choice can change a carbon-bearing precursor's growth hundreds of times, and decide whether there is any. A full layer can jam, since a step's products need their whole size in it, which can give a false lack of growth. Growth can be very sensitive to those sizes: making one residue 7% smaller cut one cycle's a hundredfold, and giving fragments that differ only in H their own sizes, in place of one, moved some onsets by over 200 K, in several functionals alike. Growth counts as the film's where it's near its composition, the precursor doesn't go on depositing with its residues, and no one foreign solid stays favoured, with over one atom a nm² of its foreign elements on the face, through all the doses (in unlimited growth, the precursor's) of the last cycle, or of most of the last ones where they swing. One usually is after some dose, so a real film may be impure. Growth doesn't count as self-limited where a longer dose of the precursor, or of a co-reactant with Al or Zn, was found to raise the deposit steeply, to several layers. All four functionals put every checked deposition from a halide, a carbonyl or RuO4 too far uphill, by about half of its enthalpy's mean size, so a lack of growth, or etching, may be false even where they agree. This model missed our pass mark against published processes (70% of each outcome right, and temperatures within 50 K, better than guessing their median and 75% in order). So did an earlier version, whose cases guided its changes. It ran at its own doses, on flat faces, and is fitted to no case, but wasn't built blind to any. Growth counted, self-limited or not, at any temperature that the paper tried, unless one foreign solid stayed favoured. The figures are rev-vdW-DF2's. Its new cases are too few for a pass. Of 6 processes that grew the metal, it grew it in 3, but all of those are just old cases with one more dose. In 6 that grew an oxide or a nitride, it grew no metal, but nothing else either. For 7 precursors, its temperatures of decomposition were a mean 219 K from the published ones (42% of the absolute temperature; +162 K with its sign), or 120 K (23%; +40 K) if their carbon can become graphite, against 85 K for guessing their median. Many of the published ones are only upper bounds, and one is disputed. On the old cases, which are no test of the changes, it grew the metal in 19 of the 24 that did (RPBE in 4, and rev-vdW-DF2 in 2 if every adsorbate crowds every other), and wrongly in 3 of the 11 that didn't. It was off by 78 K (16%; +58 K) in 18 lowest reported temperatures of growth, against 47 K for guessing, and by 267 K (50%; +255 K) in 8 of decomposition, or 126 K (24%; +37 K) with graphite, against 86 K. Temperatures outside 50 to 650 °C count as those ends, and without graphite 9 of the 15 precursors didn't decompose below 650 °C. Most of the processes that grew the metal burn the ligands of Ru, Rh or Ir, and none confirms the model's growth from a chloride, or of a silicide or an aluminide. The model also missed our pass mark on published processes for Co, Cu, Ni, Pt, W and four nitrides, with no silicide or aluminide among them. They were listed beforehand, but the model was then changed after runs on closely related cycles, and a few weren't calculated. In rev-vdW-DF2 it grew the metal in 13 of 15 that did (7 if every adsorbate crowds every other, and 4 in RPBE), though two of those were only a Cu precursor's own decomposition. The count stayed at 13 until more of nitrogen's steps were added, which made it 14, but that came after these results had been seen, so the gain is no test. It grew the metal in just 2 of 12 more that had been set aside as poorer tests. It grew a conducting nitride in 2 of 10 that did, and only from 450 °C. Of 28 that gave an oxide, another nitride or nothing, it wrongly grew the conductor in 11 (4 with that crowding), and nothing in 14. With O₂ or O₃ as the only co-reactant, all 12 processes of Co, Cu, Ni and W really gave oxides, but it gave the metal in 7. It was off by a mean 122 K (23% of the absolute temperature; +89 K with its sign) in 11 lowest reported temperatures of growth, most of all on the nitrides, against 79 K for guessing their median. In 11 temperatures of decomposition, many only bounds and none on Cu or Ni, it was off by 264 K (51%; +264 K), or 135 K (26%; +84 K) with graphite, against 66 K. Those figures count as 650 °C the 2 that didn't grow below that, and the 7 that didn't decompose (1 with graphite)."], "members": [{"member": "CH3OH", "note": "None up to 923 K in rev-vdW-DF2, r²SCAN+rVV10, optB88-vdW and RPBE. As the precursor lands, a ligand already lets go of much of its hold on the metal, so its binding includes that, and its first barriers aren't those of the whole molecule. Whether a search finds such a form is partly chance, and can make similar precursors' binding differ by over 2 eV. The precursor's carbon has no sink in the model's main runs, so any that stays shuts the face, and limits the growth by assumption. A lack of deposition by the precursor alone, or a window's upper end, is therefore no sign that it's stable. In the other limit, if its carbon can also become graphite with no barrier, which may be too easy, the precursor alone first goes on depositing at 225 °C in rev-vdW-DF2. Only bare C atoms and chains become graphite, so any other fragments can jam the face, and delay that by over 100 K. Near or below the simulated amounts of C*, DFT's layers rebuild the face or react, so their saturation is unsure, and a real face may go on reacting."}, {"member": "H2", "note": "None up to 923 K in optB88-vdW. Perhaps lower in RPBE. With shared crowding, 873 K. The cycles already deposit from 473 K in rev-vdW-DF2 (solid C) and 448 K in optB88-vdW (solid C), and only the favouring of that solid keeps this from counting. How much of it would form wasn't calculated. At 350 °C rev-vdW-DF2 favours solid C after Rh(C2H4)2Cp, by 0.82 eV an atom. The model keeps such atoms on top, for another dose to remove, so a real film may be less pure, or that solid. As the precursor lands, a ligand already lets go of much of its hold on the metal, so its binding includes that, and its first barriers aren't those of the whole molecule. Whether a search finds such a form is partly chance, and can make similar precursors' binding differ by over 2 eV. The precursor's carbon has no sink in the model's main runs, so any that stays shuts the face, and limits the growth by assumption. A lack of deposition by the precursor alone, or a window's upper end, is therefore no sign that it's stable. In the other limit, if its carbon can also become graphite with no barrier, which may be too easy, the precursor alone first goes on depositing at 225 °C in rev-vdW-DF2. Only bare C atoms and chains become graphite, so any other fragments can jam the face, and delay that by over 100 K.", "rev-vdW-DF2": 498.0, "r²SCAN+rVV10": 448.0, "RPBE": 323.0}, {"member": "H2O", "note": "With shared crowding, none. The cycles already deposit from 473 K in rev-vdW-DF2 (solid C) and 523 K in RPBE (solid C), and only the favouring of that solid keeps this from counting. How much of it would form wasn't calculated. At 325 °C rev-vdW-DF2 favours solid C after Rh(C2H4)2Cp, by 0.68 eV an atom. The model keeps such atoms on top, for another dose to remove, so a real film may be less pure, or that solid. As the precursor lands, a ligand already lets go of much of its hold on the metal, so its binding includes that, and its first barriers aren't those of the whole molecule. Whether a search finds such a form is partly chance, and can make similar precursors' binding differ by over 2 eV. The precursor's carbon has no sink in the model's main runs, so any that stays shuts the face, and limits the growth by assumption. A lack of deposition by the precursor alone, or a window's upper end, is therefore no sign that it's stable. In the other limit, if its carbon can also become graphite with no barrier, which may be too easy, the precursor alone first goes on depositing at 225 °C in rev-vdW-DF2. Only bare C atoms and chains become graphite, so any other fragments can jam the face, and delay that by over 100 K. Near or below the simulated amounts of O*, DFT's layers rebuild the face or react, so their saturation is unsure, and a real face may go on reacting.", "rev-vdW-DF2": 498.0, "r²SCAN+rVV10": 523.0, "optB88-vdW": 473.0, "RPBE": 573.0}, {"member": "HCOOH", "note": "With shared crowding, none. The cycles already deposit from 598 K in rev-vdW-DF2 (solid C), 623 K in r²SCAN+rVV10 (solid C), 598 K in optB88-vdW (solid C) and 848 K in RPBE (solid C), and only the favouring of that solid keeps this from counting. How much of it would form wasn't calculated. As the precursor lands, a ligand already lets go of much of its hold on the metal, so its binding includes that, and its first barriers aren't those of the whole molecule. Whether a search finds such a form is partly chance, and can make similar precursors' binding differ by over 2 eV. The precursor's carbon has no sink in the model's main runs, so any that stays shuts the face, and limits the growth by assumption. A lack of deposition by the precursor alone, or a window's upper end, is therefore no sign that it's stable. In the other limit, if its carbon can also become graphite with no barrier, which may be too easy, the precursor alone first goes on depositing at 225 °C in rev-vdW-DF2. Only bare C atoms and chains become graphite, so any other fragments can jam the face, and delay that by over 100 K. At 400 and 475 °C in rev-vdW-DF2; 375 to 400 and 475 °C in optB88-vdW the cycles don't settle, but swing, and their mean is given. Such swings need the model's uniform layer, and may not be real.", "rev-vdW-DF2": 748.0, "r²SCAN+rVV10": 723.0, "optB88-vdW": 748.0, "RPBE": 873.0}, {"member": "N2H4", "note": "With shared crowding, 773 K. The cycles already deposit from 673 K in rev-vdW-DF2 (solid C), 673 K in r²SCAN+rVV10 (solid C), 673 K in optB88-vdW (solid C) and 723 K in RPBE (solid C), and only the favouring of that solid keeps this from counting. How much of it would form wasn't calculated. As the precursor lands, a ligand already lets go of much of its hold on the metal, so its binding includes that, and its first barriers aren't those of the whole molecule. Whether a search finds such a form is partly chance, and can make similar precursors' binding differ by over 2 eV. The precursor's carbon has no sink in the model's main runs, so any that stays shuts the face, and limits the growth by assumption. A lack of deposition by the precursor alone, or a window's upper end, is therefore no sign that it's stable. In the other limit, if its carbon can also become graphite with no barrier, which may be too easy, the precursor alone first goes on depositing at 225 °C in rev-vdW-DF2. Only bare C atoms and chains become graphite, so any other fragments can jam the face, and delay that by over 100 K.", "rev-vdW-DF2": 698.0, "r²SCAN+rVV10": 748.0, "optB88-vdW": 723.0, "RPBE": 748.0}, {"member": "NH3", "note": "With shared crowding, none. The cycles already deposit from 698 K in rev-vdW-DF2 (solid C), 723 K in r²SCAN+rVV10 (solid C), 723 K in optB88-vdW (solid C) and 823 K in RPBE (solid C), and only the favouring of that solid keeps this from counting. How much of it would form wasn't calculated. As the precursor lands, a ligand already lets go of much of its hold on the metal, so its binding includes that, and its first barriers aren't those of the whole molecule. Whether a search finds such a form is partly chance, and can make similar precursors' binding differ by over 2 eV. The precursor's carbon has no sink in the model's main runs, so any that stays shuts the face, and limits the growth by assumption. A lack of deposition by the precursor alone, or a window's upper end, is therefore no sign that it's stable. In the other limit, if its carbon can also become graphite with no barrier, which may be too easy, the precursor alone first goes on depositing at 225 °C in rev-vdW-DF2. Only bare C atoms and chains become graphite, so any other fragments can jam the face, and delay that by over 100 K. Near or below the simulated amounts of C* and N*, DFT's layers rebuild the face or react, so their saturation is unsure, and a real face may go on reacting.", "rev-vdW-DF2": 773.0, "r²SCAN+rVV10": 773.0, "optB88-vdW": 798.0, "RPBE": 848.0}, {"member": "O2", "note": "With shared crowding, 648 K. At 275 °C rev-vdW-DF2 favours solid C after Rh(C2H4)2Cp, by 0.68 eV an atom; and RhO2 after O2, by 0.46 eV an atom. The model keeps such atoms on top, for another dose to remove, so a real film may be less pure, or that solid. As the precursor lands, a ligand already lets go of much of its hold on the metal, so its binding includes that, and its first barriers aren't those of the whole molecule. Whether a search finds such a form is partly chance, and can make similar precursors' binding differ by over 2 eV. The precursor's carbon has no sink in the model's main runs, so any that stays shuts the face, and limits the growth by assumption. A lack of deposition by the precursor alone, or a window's upper end, is therefore no sign that it's stable. In the other limit, if its carbon can also become graphite with no barrier, which may be too easy, the precursor alone first goes on depositing at 225 °C in rev-vdW-DF2. Only bare C atoms and chains become graphite, so any other fragments can jam the face, and delay that by over 100 K. RhO2 leaves as fast as its vapour pressure in the model allows at 350 to 425 °C in RPBE. That rate is an upper bound, and the pressure can be several powers of ten off, so any etching, onset or end of growth there is unsure. Near or below the simulated amounts of O*, DFT's layers rebuild the face or react, so their saturation is unsure, and a real face may go on reacting.", "rev-vdW-DF2": 398.0, "r²SCAN+rVV10": 423.0, "optB88-vdW": 423.0, "RPBE": 423.0}, {"member": "O2 and then H2", "note": "Perhaps lower in r²SCAN+rVV10. With shared crowding, 473 K. At 275 °C rev-vdW-DF2 favours solid C after Rh(C2H4)2Cp, by 0.68 eV an atom; and RhO2 after O2, by 0.46 eV an atom. The model keeps such atoms on top, for another dose to remove, so a real film may be less pure, or that solid. As the precursor lands, a ligand already lets go of much of its hold on the metal, so its binding includes that, and its first barriers aren't those of the whole molecule. Whether a search finds such a form is partly chance, and can make similar precursors' binding differ by over 2 eV. The precursor's carbon has no sink in the model's main runs, so any that stays shuts the face, and limits the growth by assumption. A lack of deposition by the precursor alone, or a window's upper end, is therefore no sign that it's stable. In the other limit, if its carbon can also become graphite with no barrier, which may be too easy, the precursor alone first goes on depositing at 225 °C in rev-vdW-DF2. Only bare C atoms and chains become graphite, so any other fragments can jam the face, and delay that by over 100 K. RhO2 leaves as fast as its vapour pressure in the model allows at 350 to 425 °C in RPBE. That rate is an upper bound, and the pressure can be several powers of ten off, so any etching, onset or end of growth there is unsure. Up to 400 °C the film is etched as RhO2 in only some functionals (400 °C in RPBE), so that may be their error. At 400 °C that gas's vapour pressure is about 1e-16 Pa in rev-vdW-DF2, 1e-21 Pa in r²SCAN+rVV10, 1e-17 Pa in optB88-vdW and 1e-4 Pa in RPBE. Near or below the simulated amounts of O*, DFT's layers rebuild the face or react, so their saturation is unsure, and a real face may go on reacting.", "rev-vdW-DF2": 398.0, "r²SCAN+rVV10": 323.0, "optB88-vdW": 398.0, "RPBE": 398.0}, {"member": "O3", "note": "With shared crowding, 648 K. At 275 °C rev-vdW-DF2 favours solid C after Rh(C2H4)2Cp, by 0.68 eV an atom; and RhO2 after O3, by 0.46 eV an atom. The model keeps such atoms on top, for another dose to remove, so a real film may be less pure, or that solid. As the precursor lands, a ligand already lets go of much of its hold on the metal, so its binding includes that, and its first barriers aren't those of the whole molecule. Whether a search finds such a form is partly chance, and can make similar precursors' binding differ by over 2 eV. The precursor's carbon has no sink in the model's main runs, so any that stays shuts the face, and limits the growth by assumption. A lack of deposition by the precursor alone, or a window's upper end, is therefore no sign that it's stable. In the other limit, if its carbon can also become graphite with no barrier, which may be too easy, the precursor alone first goes on depositing at 225 °C in rev-vdW-DF2. Only bare C atoms and chains become graphite, so any other fragments can jam the face, and delay that by over 100 K. RhO2 leaves as fast as its vapour pressure in the model allows at 350 to 450 °C in RPBE. That rate is an upper bound, and the pressure can be several powers of ten off, so any etching, onset or end of growth there is unsure. Up to 400 °C the film is etched as RhO2 in only some functionals (400 °C in RPBE), so that may be their error. At 400 °C that gas's vapour pressure is about 1e-16 Pa in rev-vdW-DF2, 1e-21 Pa in r²SCAN+rVV10, 1e-17 Pa in optB88-vdW and 1e-4 Pa in RPBE. Near or below the simulated amounts of O*, DFT's layers rebuild the face or react, so their saturation is unsure, and a real face may go on reacting.", "rev-vdW-DF2": 398.0, "r²SCAN+rVV10": 423.0, "optB88-vdW": 423.0, "RPBE": 423.0}, {"member": "O3 and then H2", "note": "Perhaps lower in r²SCAN+rVV10. With shared crowding, 323 K. At 275 °C rev-vdW-DF2 favours solid C after Rh(C2H4)2Cp, by 0.68 eV an atom; and RhO2 after O3, by 0.46 eV an atom. The model keeps such atoms on top, for another dose to remove, so a real film may be less pure, or that solid. As the precursor lands, a ligand already lets go of much of its hold on the metal, so its binding includes that, and its first barriers aren't those of the whole molecule. Whether a search finds such a form is partly chance, and can make similar precursors' binding differ by over 2 eV. The precursor's carbon has no sink in the model's main runs, so any that stays shuts the face, and limits the growth by assumption. A lack of deposition by the precursor alone, or a window's upper end, is therefore no sign that it's stable. In the other limit, if its carbon can also become graphite with no barrier, which may be too easy, the precursor alone first goes on depositing at 225 °C in rev-vdW-DF2. Only bare C atoms and chains become graphite, so any other fragments can jam the face, and delay that by over 100 K. RhO2 leaves as fast as its vapour pressure in the model allows at 350 to 450 °C in RPBE. That rate is an upper bound, and the pressure can be several powers of ten off, so any etching, onset or end of growth there is unsure. Up to 400 °C the film is etched as RhO2 in only some functionals (400 °C in RPBE), so that may be their error. At 400 °C that gas's vapour pressure is about 1e-16 Pa in rev-vdW-DF2, 1e-21 Pa in r²SCAN+rVV10, 1e-17 Pa in optB88-vdW and 1e-4 Pa in RPBE. Near or below the simulated amounts of O*, DFT's layers rebuild the face or react, so their saturation is unsure, and a real face may go on reacting.", "rev-vdW-DF2": 398.0, "r²SCAN+rVV10": 323.0, "optB88-vdW": 398.0, "RPBE": 398.0}], "agreement": {"margin": 25.0, "all methods but RPBE": {"on_each_member's_sign": {"agree": 9, "disagree": 0}, "on_each_pair's_order": {"agree": 24, "disagree": 0, "too_close_to_tell": 12}}, "all methods": {"on_each_member's_sign": {"agree": 9, "disagree": 0}, "on_each_pair's_order": {"agree": 22, "disagree": 4, "too_close_to_tell": 10}}, "r²SCAN+rVV10 against rev-vdW-DF2": {"on_each_member's_sign": {"agree": 9, "disagree": 0}, "on_each_pair's_order": {"agree": 24, "disagree": 0, "too_close_to_tell": 12}, "mean_difference": -11.1, "mean_absolute_difference_as_percent_of_the_mean_size": 7.3, "mean_absolute_difference_in_changes_between_members_as_percent_of_their_mean_size": 30.8}, "optB88-vdW against rev-vdW-DF2": {"on_each_member's_sign": {"agree": 8, "disagree": 0}, "on_each_pair's_order": {"agree": 20, "disagree": 0, "too_close_to_tell": 8}, "mean_difference": 9.38, "mean_absolute_difference_as_percent_of_the_mean_size": 2.9, "mean_absolute_difference_in_changes_between_members_as_percent_of_their_mean_size": 10.7}, "RPBE against rev-vdW-DF2": {"on_each_member's_sign": {"agree": 9, "disagree": 0}, "on_each_pair's_order": {"agree": 24, "disagree": 4, "too_close_to_tell": 8}, "mean_difference": 22.2, "mean_absolute_difference_as_percent_of_the_mean_size": 11.4, "mean_absolute_difference_in_changes_between_members_as_percent_of_their_mean_size": 49.2}}}, {"quantity": "the width of the film's window of self-limited growth up to 400 °C, in K (25 for each temperature in it)", "methods_and_checks": ["Our own mean-field simulations of thermal ALD on one face of the film, every 25 °C from 50 to 650 °C, with rate constants from plane-wave DFT: rev-vdW-DF2's structures and vibrations, and each functional's single points. Doses are 10 Pa of the precursor for 2 s and 100 Pa of each co-reactant for 10 s. optB88-vdW is close kin to rev-vdW-DF2, and RPBE has no dispersion, which can give a molecule a false barrier to landing. The model has only the film's own surface and buries free carbon only where a quantity says so, so it can miss the decomposition that ends a real window. It assumes that by-products never return, so that an uphill cycle can run, that a dose of Si or B limits itself, and that just one layer of a compound film can react in a cycle, and mixes freely. It also assumes that H and a co-reactant's own species don't crowd the precursor's, though in DFT's layers they do. Many windows rest on that, so a note gives rev-vdW-DF2's value with shared crowding where it differs. Each cycle has its own list of steps, whose choice can change a carbon-bearing precursor's growth hundreds of times, and decide whether there is any. A full layer can jam, since a step's products need their whole size in it, which can give a false lack of growth. Growth can be very sensitive to those sizes: making one residue 7% smaller cut one cycle's a hundredfold, and giving fragments that differ only in H their own sizes, in place of one, moved some onsets by over 200 K, in several functionals alike. Growth counts as the film's where it's near its composition, the precursor doesn't go on depositing with its residues, and no one foreign solid stays favoured, with over one atom a nm² of its foreign elements on the face, through all the doses (in unlimited growth, the precursor's) of the last cycle, or of most of the last ones where they swing. One usually is after some dose, so a real film may be impure. Growth doesn't count as self-limited where a longer dose of the precursor, or of a co-reactant with Al or Zn, was found to raise the deposit steeply, to several layers. All four functionals put every checked deposition from a halide, a carbonyl or RuO4 too far uphill, by about half of its enthalpy's mean size, so a lack of growth, or etching, may be false even where they agree. This model missed our pass mark against published processes (70% of each outcome right, and temperatures within 50 K, better than guessing their median and 75% in order). So did an earlier version, whose cases guided its changes. It ran at its own doses, on flat faces, and is fitted to no case, but wasn't built blind to any. Growth counted, self-limited or not, at any temperature that the paper tried, unless one foreign solid stayed favoured. The figures are rev-vdW-DF2's. Its new cases are too few for a pass. Of 6 processes that grew the metal, it grew it in 3, but all of those are just old cases with one more dose. In 6 that grew an oxide or a nitride, it grew no metal, but nothing else either. For 7 precursors, its temperatures of decomposition were a mean 219 K from the published ones (42% of the absolute temperature; +162 K with its sign), or 120 K (23%; +40 K) if their carbon can become graphite, against 85 K for guessing their median. Many of the published ones are only upper bounds, and one is disputed. On the old cases, which are no test of the changes, it grew the metal in 19 of the 24 that did (RPBE in 4, and rev-vdW-DF2 in 2 if every adsorbate crowds every other), and wrongly in 3 of the 11 that didn't. It was off by 78 K (16%; +58 K) in 18 lowest reported temperatures of growth, against 47 K for guessing, and by 267 K (50%; +255 K) in 8 of decomposition, or 126 K (24%; +37 K) with graphite, against 86 K. Temperatures outside 50 to 650 °C count as those ends, and without graphite 9 of the 15 precursors didn't decompose below 650 °C. Most of the processes that grew the metal burn the ligands of Ru, Rh or Ir, and none confirms the model's growth from a chloride, or of a silicide or an aluminide. The model also missed our pass mark on published processes for Co, Cu, Ni, Pt, W and four nitrides, with no silicide or aluminide among them. They were listed beforehand, but the model was then changed after runs on closely related cycles, and a few weren't calculated. In rev-vdW-DF2 it grew the metal in 13 of 15 that did (7 if every adsorbate crowds every other, and 4 in RPBE), though two of those were only a Cu precursor's own decomposition. The count stayed at 13 until more of nitrogen's steps were added, which made it 14, but that came after these results had been seen, so the gain is no test. It grew the metal in just 2 of 12 more that had been set aside as poorer tests. It grew a conducting nitride in 2 of 10 that did, and only from 450 °C. Of 28 that gave an oxide, another nitride or nothing, it wrongly grew the conductor in 11 (4 with that crowding), and nothing in 14. With O₂ or O₃ as the only co-reactant, all 12 processes of Co, Cu, Ni and W really gave oxides, but it gave the metal in 7. It was off by a mean 122 K (23% of the absolute temperature; +89 K with its sign) in 11 lowest reported temperatures of growth, most of all on the nitrides, against 79 K for guessing their median. In 11 temperatures of decomposition, many only bounds and none on Cu or Ni, it was off by 264 K (51%; +264 K), or 135 K (26%; +84 K) with graphite, against 66 K. Those figures count as 650 °C the 2 that didn't grow below that, and the 7 that didn't decompose (1 with graphite)."], "members": [{"member": "CH3OH", "note": "As the precursor lands, a ligand already lets go of much of its hold on the metal, so its binding includes that, and its first barriers aren't those of the whole molecule. Whether a search finds such a form is partly chance, and can make similar precursors' binding differ by over 2 eV. The precursor's carbon has no sink in the model's main runs, so any that stays shuts the face, and limits the growth by assumption. A lack of deposition by the precursor alone, or a window's upper end, is therefore no sign that it's stable. In the other limit, if its carbon can also become graphite with no barrier, which may be too easy, the precursor alone first goes on depositing at 225 °C in rev-vdW-DF2. Only bare C atoms and chains become graphite, so any other fragments can jam the face, and delay that by over 100 K. Near or below the simulated amounts of C*, DFT's layers rebuild the face or react, so their saturation is unsure, and a real face may go on reacting.", "rev-vdW-DF2": 0.0, "r²SCAN+rVV10": 0.0, "optB88-vdW": 0.0, "RPBE": 0.0}, {"member": "H2", "note": "With shared crowding, 0 K. The precursor's own deposition leaves 25 K of rev-vdW-DF2's window if its carbon can also become graphite with no barrier. At 350 °C rev-vdW-DF2 favours solid C after Rh(C2H4)2Cp, by 0.82 eV an atom. The model keeps such atoms on top, for another dose to remove, so a real film may be less pure, or that solid. As the precursor lands, a ligand already lets go of much of its hold on the metal, so its binding includes that, and its first barriers aren't those of the whole molecule. Whether a search finds such a form is partly chance, and can make similar precursors' binding differ by over 2 eV. The precursor's carbon has no sink in the model's main runs, so any that stays shuts the face, and limits the growth by assumption. A lack of deposition by the precursor alone, or a window's upper end, is therefore no sign that it's stable. In the other limit, if its carbon can also become graphite with no barrier, which may be too easy, the precursor alone first goes on depositing at 225 °C in rev-vdW-DF2. Only bare C atoms and chains become graphite, so any other fragments can jam the face, and delay that by over 100 K.", "rev-vdW-DF2": 150.0, "r²SCAN+rVV10": 250.0, "optB88-vdW": 0.0, "RPBE": 50.0}, {"member": "H2O", "note": "With shared crowding, 0 K. The precursor's own deposition leaves 25 K of rev-vdW-DF2's window if its carbon can also become graphite with no barrier. At 325 °C rev-vdW-DF2 favours solid C after Rh(C2H4)2Cp, by 0.68 eV an atom. The model keeps such atoms on top, for another dose to remove, so a real film may be less pure, or that solid. As the precursor lands, a ligand already lets go of much of its hold on the metal, so its binding includes that, and its first barriers aren't those of the whole molecule. Whether a search finds such a form is partly chance, and can make similar precursors' binding differ by over 2 eV. The precursor's carbon has no sink in the model's main runs, so any that stays shuts the face, and limits the growth by assumption. A lack of deposition by the precursor alone, or a window's upper end, is therefore no sign that it's stable. In the other limit, if its carbon can also become graphite with no barrier, which may be too easy, the precursor alone first goes on depositing at 225 °C in rev-vdW-DF2. Only bare C atoms and chains become graphite, so any other fragments can jam the face, and delay that by over 100 K. Near or below the simulated amounts of O*, DFT's layers rebuild the face or react, so their saturation is unsure, and a real face may go on reacting.", "rev-vdW-DF2": 200.0, "r²SCAN+rVV10": 175.0, "optB88-vdW": 225.0, "RPBE": 125.0}, {"member": "HCOOH", "note": "As the precursor lands, a ligand already lets go of much of its hold on the metal, so its binding includes that, and its first barriers aren't those of the whole molecule. Whether a search finds such a form is partly chance, and can make similar precursors' binding differ by over 2 eV. The precursor's carbon has no sink in the model's main runs, so any that stays shuts the face, and limits the growth by assumption. A lack of deposition by the precursor alone, or a window's upper end, is therefore no sign that it's stable. In the other limit, if its carbon can also become graphite with no barrier, which may be too easy, the precursor alone first goes on depositing at 225 °C in rev-vdW-DF2. Only bare C atoms and chains become graphite, so any other fragments can jam the face, and delay that by over 100 K. At 400 and 475 °C in rev-vdW-DF2; 375 to 400 and 475 °C in optB88-vdW the cycles don't settle, but swing, and their mean is given. Such swings need the model's uniform layer, and may not be real.", "rev-vdW-DF2": 0.0, "r²SCAN+rVV10": 0.0, "optB88-vdW": 0.0, "RPBE": 0.0}, {"member": "N2H4", "note": "As the precursor lands, a ligand already lets go of much of its hold on the metal, so its binding includes that, and its first barriers aren't those of the whole molecule. Whether a search finds such a form is partly chance, and can make similar precursors' binding differ by over 2 eV. The precursor's carbon has no sink in the model's main runs, so any that stays shuts the face, and limits the growth by assumption. A lack of deposition by the precursor alone, or a window's upper end, is therefore no sign that it's stable. In the other limit, if its carbon can also become graphite with no barrier, which may be too easy, the precursor alone first goes on depositing at 225 °C in rev-vdW-DF2. Only bare C atoms and chains become graphite, so any other fragments can jam the face, and delay that by over 100 K.", "rev-vdW-DF2": 0.0, "r²SCAN+rVV10": 0.0, "optB88-vdW": 0.0, "RPBE": 0.0}, {"member": "NH3", "note": "As the precursor lands, a ligand already lets go of much of its hold on the metal, so its binding includes that, and its first barriers aren't those of the whole molecule. Whether a search finds such a form is partly chance, and can make similar precursors' binding differ by over 2 eV. The precursor's carbon has no sink in the model's main runs, so any that stays shuts the face, and limits the growth by assumption. A lack of deposition by the precursor alone, or a window's upper end, is therefore no sign that it's stable. In the other limit, if its carbon can also become graphite with no barrier, which may be too easy, the precursor alone first goes on depositing at 225 °C in rev-vdW-DF2. Only bare C atoms and chains become graphite, so any other fragments can jam the face, and delay that by over 100 K. Near or below the simulated amounts of C* and N*, DFT's layers rebuild the face or react, so their saturation is unsure, and a real face may go on reacting.", "rev-vdW-DF2": 0.0, "r²SCAN+rVV10": 0.0, "optB88-vdW": 0.0, "RPBE": 0.0}, {"member": "O2", "note": "With shared crowding, 50 K. The precursor's own deposition leaves 125 K of rev-vdW-DF2's window if its carbon can also become graphite with no barrier. At 275 °C rev-vdW-DF2 favours solid C after Rh(C2H4)2Cp, by 0.68 eV an atom; and RhO2 after O2, by 0.46 eV an atom. The model keeps such atoms on top, for another dose to remove, so a real film may be less pure, or that solid. As the precursor lands, a ligand already lets go of much of its hold on the metal, so its binding includes that, and its first barriers aren't those of the whole molecule. Whether a search finds such a form is partly chance, and can make similar precursors' binding differ by over 2 eV. The precursor's carbon has no sink in the model's main runs, so any that stays shuts the face, and limits the growth by assumption. A lack of deposition by the precursor alone, or a window's upper end, is therefore no sign that it's stable. In the other limit, if its carbon can also become graphite with no barrier, which may be too easy, the precursor alone first goes on depositing at 225 °C in rev-vdW-DF2. Only bare C atoms and chains become graphite, so any other fragments can jam the face, and delay that by over 100 K. RhO2 leaves as fast as its vapour pressure in the model allows at 350 to 425 °C in RPBE. That rate is an upper bound, and the pressure can be several powers of ten off, so any etching, onset or end of growth there is unsure. Near or below the simulated amounts of O*, DFT's layers rebuild the face or react, so their saturation is unsure, and a real face may go on reacting.", "rev-vdW-DF2": 300.0, "r²SCAN+rVV10": 275.0, "optB88-vdW": 275.0, "RPBE": 250.0}, {"member": "O2 and then H2", "note": "With shared crowding, 225 K. The precursor's own deposition leaves 125 K of rev-vdW-DF2's window if its carbon can also become graphite with no barrier. At 275 °C rev-vdW-DF2 favours solid C after Rh(C2H4)2Cp, by 0.68 eV an atom; and RhO2 after O2, by 0.46 eV an atom. The model keeps such atoms on top, for another dose to remove, so a real film may be less pure, or that solid. As the precursor lands, a ligand already lets go of much of its hold on the metal, so its binding includes that, and its first barriers aren't those of the whole molecule. Whether a search finds such a form is partly chance, and can make similar precursors' binding differ by over 2 eV. The precursor's carbon has no sink in the model's main runs, so any that stays shuts the face, and limits the growth by assumption. A lack of deposition by the precursor alone, or a window's upper end, is therefore no sign that it's stable. In the other limit, if its carbon can also become graphite with no barrier, which may be too easy, the precursor alone first goes on depositing at 225 °C in rev-vdW-DF2. Only bare C atoms and chains become graphite, so any other fragments can jam the face, and delay that by over 100 K. RhO2 leaves as fast as its vapour pressure in the model allows at 350 to 425 °C in RPBE. That rate is an upper bound, and the pressure can be several powers of ten off, so any etching, onset or end of growth there is unsure. Up to 400 °C the film is etched as RhO2 in only some functionals (400 °C in RPBE), so that may be their error. At 400 °C that gas's vapour pressure is about 1e-16 Pa in rev-vdW-DF2, 1e-21 Pa in r²SCAN+rVV10, 1e-17 Pa in optB88-vdW and 1e-4 Pa in RPBE. Near or below the simulated amounts of O*, DFT's layers rebuild the face or react, so their saturation is unsure, and a real face may go on reacting.", "rev-vdW-DF2": 300.0, "r²SCAN+rVV10": 375.0, "optB88-vdW": 300.0, "RPBE": 275.0}, {"member": "O3", "note": "With shared crowding, 50 K. The precursor's own deposition leaves 125 K of rev-vdW-DF2's window if its carbon can also become graphite with no barrier. At 275 °C rev-vdW-DF2 favours solid C after Rh(C2H4)2Cp, by 0.68 eV an atom; and RhO2 after O3, by 0.46 eV an atom. The model keeps such atoms on top, for another dose to remove, so a real film may be less pure, or that solid. As the precursor lands, a ligand already lets go of much of its hold on the metal, so its binding includes that, and its first barriers aren't those of the whole molecule. Whether a search finds such a form is partly chance, and can make similar precursors' binding differ by over 2 eV. The precursor's carbon has no sink in the model's main runs, so any that stays shuts the face, and limits the growth by assumption. A lack of deposition by the precursor alone, or a window's upper end, is therefore no sign that it's stable. In the other limit, if its carbon can also become graphite with no barrier, which may be too easy, the precursor alone first goes on depositing at 225 °C in rev-vdW-DF2. Only bare C atoms and chains become graphite, so any other fragments can jam the face, and delay that by over 100 K. RhO2 leaves as fast as its vapour pressure in the model allows at 350 to 450 °C in RPBE. That rate is an upper bound, and the pressure can be several powers of ten off, so any etching, onset or end of growth there is unsure. Up to 400 °C the film is etched as RhO2 in only some functionals (400 °C in RPBE), so that may be their error. At 400 °C that gas's vapour pressure is about 1e-16 Pa in rev-vdW-DF2, 1e-21 Pa in r²SCAN+rVV10, 1e-17 Pa in optB88-vdW and 1e-4 Pa in RPBE. Near or below the simulated amounts of O*, DFT's layers rebuild the face or react, so their saturation is unsure, and a real face may go on reacting.", "rev-vdW-DF2": 300.0, "r²SCAN+rVV10": 275.0, "optB88-vdW": 275.0, "RPBE": 250.0}, {"member": "O3 and then H2", "note": "With shared crowding, 250 K. The precursor's own deposition leaves 125 K of rev-vdW-DF2's window if its carbon can also become graphite with no barrier. At 275 °C rev-vdW-DF2 favours solid C after Rh(C2H4)2Cp, by 0.68 eV an atom; and RhO2 after O3, by 0.46 eV an atom. The model keeps such atoms on top, for another dose to remove, so a real film may be less pure, or that solid. As the precursor lands, a ligand already lets go of much of its hold on the metal, so its binding includes that, and its first barriers aren't those of the whole molecule. Whether a search finds such a form is partly chance, and can make similar precursors' binding differ by over 2 eV. The precursor's carbon has no sink in the model's main runs, so any that stays shuts the face, and limits the growth by assumption. A lack of deposition by the precursor alone, or a window's upper end, is therefore no sign that it's stable. In the other limit, if its carbon can also become graphite with no barrier, which may be too easy, the precursor alone first goes on depositing at 225 °C in rev-vdW-DF2. Only bare C atoms and chains become graphite, so any other fragments can jam the face, and delay that by over 100 K. RhO2 leaves as fast as its vapour pressure in the model allows at 350 to 450 °C in RPBE. That rate is an upper bound, and the pressure can be several powers of ten off, so any etching, onset or end of growth there is unsure. Up to 400 °C the film is etched as RhO2 in only some functionals (400 °C in RPBE), so that may be their error. At 400 °C that gas's vapour pressure is about 1e-16 Pa in rev-vdW-DF2, 1e-21 Pa in r²SCAN+rVV10, 1e-17 Pa in optB88-vdW and 1e-4 Pa in RPBE. Near or below the simulated amounts of O*, DFT's layers rebuild the face or react, so their saturation is unsure, and a real face may go on reacting.", "rev-vdW-DF2": 300.0, "r²SCAN+rVV10": 375.0, "optB88-vdW": 300.0, "RPBE": 275.0}], "agreement": {"margin": 25.0, "all methods but RPBE": {"on_each_member's_sign": {"agree": 5, "disagree": 0, "too_close_to_tell": 5}, "on_each_pair's_order": {"agree": 26, "disagree": 1, "too_close_to_tell": 18}}, "all methods": {"on_each_member's_sign": {"agree": 5, "disagree": 0, "too_close_to_tell": 5}, "on_each_pair's_order": {"agree": 26, "disagree": 1, "too_close_to_tell": 18}}, "r²SCAN+rVV10 against rev-vdW-DF2": {"on_each_member's_sign": {"agree": 6, "disagree": 0, "too_close_to_tell": 4}, "on_each_pair's_order": {"agree": 30, "disagree": 1, "too_close_to_tell": 14}, "mean_difference": 17.5, "mean_absolute_difference_as_percent_of_the_mean_size": 21.0, "mean_absolute_difference_in_changes_between_members_as_percent_of_their_mean_size": 32.1}, "optB88-vdW against rev-vdW-DF2": {"on_each_member's_sign": {"agree": 5, "disagree": 0, "too_close_to_tell": 5}, "on_each_pair's_order": {"agree": 29, "disagree": 0, "too_close_to_tell": 16}, "mean_difference": -17.5, "mean_absolute_difference_as_percent_of_the_mean_size": 14.5, "mean_absolute_difference_in_changes_between_members_as_percent_of_their_mean_size": 25.9}, "RPBE against rev-vdW-DF2": {"on_each_member's_sign": {"agree": 6, "disagree": 0, "too_close_to_tell": 4}, "on_each_pair's_order": {"agree": 33, "disagree": 0, "too_close_to_tell": 12}, "mean_difference": -32.5, "mean_absolute_difference_as_percent_of_the_mean_size": 21.0, "mean_absolute_difference_in_changes_between_members_as_percent_of_their_mean_size": 25.2}}}]}